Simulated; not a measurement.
{"material": "Fm-3m MgO(100) on P6₃/mmc BN(0001)", "family": "junctions of semiconductors and insulators", "design": {"substrate": "BN", "film": "MgO", "fit": 1}, "method": "One abrupt interface between two stoichiometric slabs in vacuum, at 0 K, with the film strained to the substrate. Indices are on the axes of each space group's standard setting. Each crystal was relaxed beforehand in r²SCAN+rVV10 in VASP. The learned potential PET-MAD ranked its faces and endings, and with D3 chose the arrangement, and but for magnetic metals and some other magnets set the film's thinning and inner displacements and each slab's far face, which DFT holds as they are. r²SCAN+rVV10 in our DFT code (PAW, 480 eV, dipole correction) relaxed up to 6 Å on each side of the interface, and the same atoms of each slab alone, for up to three pairs of endings. The values are those of the pair with the highest work of separation less the cost of its two cuts, which is the potential's less what the bare slabs gain in DFT. Band edges are those of the unstrained bulk crystals in HSE06, plus any spin–orbit shift from r²SCAN in VASP, lined up by the atoms' potentials in each slab's middle, and followed to the interface along any field there.", "check_against_measurements": {"summary": "The valence offsets were compared with published measurements on 103 pairs, whatever face was measured, and the conduction offsets on 40, many of them derived from measured gaps. They were 0.91 and 0.93 eV off (root mean square). Half of the valence offsets were within 0.38 eV, but 19 missed by over 1 eV, and the worst by 3.9 eV. Sorted afterwards, those with a face that is said to be made neutral by a partly filled plane, or with a warning of a field, did no better than predicting no change, and those with a gap of over 6 eV were about 1.2 eV off. The work and the dipole are unchecked. About a fifth of the library was added after this comparison: most of its magnets, ordered alloys and semimetals, every crystal of over 24 atoms, and those with Pr, Nd or a noble gas.", "properties": {"valence offset": {"bar": "missed, with a mean error in a change of 0.92 eV, against a bar of 0.35 and 1.76 for predicting no change", "least_change_taken_as_resolved": "0.95 eV"}, "conduction offset": {"bar": "missed, with a mean error in a change of 0.70 eV, against a bar of 0.35 and 1.42 for predicting no change", "least_change_taken_as_resolved": "0.95 eV"}}}, "known_limit": "Our DFT code often warns that a k-mesh, which is shifted off Γ, lacks the crystal's symmetry. For 107 bulk crystals with that warning, the HSE06 gaps were within 0.1 eV of VASP's. Its effect on the slabs is untested.", "warnings": ["Nothing tests how far the two crystals would react in time, or whether this interface could be grown. Other faces, endings or oxygen contents can give very different values."], "substrate": {"formula": "BN", "space_group": "P6_3/mmc", "lattice_lengths_A": [2.502, 2.502, 6.471], "face": "(0001)", "cells_in_the_ending": 1, "outer_planes_before_relaxing": "BN, BN at 3.2 Å", "on_the_relaxed_bare_face": "each element's outermost atom lies at a depth of 0.0 Å for N and 0.0 Å for B", "hse06_gap_eV": 5.52, "r2scan_rvv10_gap_without_spin_orbit_coupling_eV": 4.72, "spin_orbit_coupling_included": false, "bare_ionisation_energy_eV": 6.64, "bare_electron_affinity_eV": 1.13}, "film": {"formula": "MgO", "space_group": "Fm-3m", "lattice_lengths_A": [4.185, 4.185, 4.185], "face": "(100)", "cells_in_the_ending": 1, "outer_planes_before_relaxing": "MgO, MgO at 2.1 Å", "on_the_relaxed_bare_face": "each element's outermost atom lies at a depth of 0.0 Å for O and 0.0 Å for Mg", "note": "The lattice lengths are the unstrained crystal's, and the bare levels the strained film's.", "hse06_gap_eV": 6.69, "r2scan_rvv10_gap_without_spin_orbit_coupling_eV": 5.78, "spin_orbit_coupling_included": false, "bare_ionisation_energy_eV": 6.37, "bare_electron_affinity_eV": -0.32}, "fit": "3 cells of MgO(100) on 5 of BN(0001), with [001] along [1-100], in 27.1 Å² and 114 atoms; the film is strained by +3.6% and −0.3% in the plane and −0.6% along its normal", "values": {"valence_offset_eV": 0.4, "conduction_offset_eV": 1.58, "work_of_separation_J_per_m2": 0.39, "shortest_distance_across_A": 3.0, "interface_dipole_eV": 0.13, "alignment": "staggered (type II), with the lower conduction edge in BN and the higher valence edge in MgO"}, "standard_errors": {}, "definitions": {"valence_offset_eV": "The film's valence edge less the substrate's.", "conduction_offset_eV": "The film's conduction edge less the substrate's.", "work_of_separation_J_per_m2": "The energy to part the interface into two relaxed slabs, with the film still strained.", "shortest_distance_across_A": "The shortest distance between an atom of the substrate and one of the film.", "interface_dipole_eV": "How far joining raises the film's levels against the substrate's, from where a common vacuum level puts them."}, "search": ["the learned potential PET-MAD, with D3's dispersion, relaxed 32 placings, and has a work of separation of 0.42 J/m² for this one", "BN ends, before relaxing and in one cell of its face, in BN, BN at 3.2 Å", "MgO ends, before relaxing and in one cell of its face, in MgO, MgO at 2.1 Å"], "other_endings": [], "bonding": "shortest distance across 3.00 Å (Mg–N, the film's atom first); contacts within 1.17 times their covalent radii and 0.7 Å of both atoms' shortest: none", "structure": {"cell_A": [[0.0, 4.334, 0.0], [-6.256, -2.167, 0.0], [0.0, 0.0, 50.4]], "symbols": "B N B N B N B N B N B N B N B N B N B N B N B N B N B N B N B N B N B N B N B N B N B N B N B N B N B N B N B N B N B N Mg O Mg O Mg O Mg O Mg O Mg O Mg O Mg O Mg O Mg O Mg O Mg O Mg O Mg O Mg O Mg O Mg O Mg O Mg O Mg O Mg O Mg O Mg O Mg O Mg O Mg O Mg O", "substrate_atoms": 60, "positions_from_the_learned_potential_A": [[-4.99, 1.44, 7.1], [-3.74, 0.72, 7.1], [-3.76, 0.71, 10.42], [-5.01, 1.44, 10.42], [-5.0, 1.44, 13.79], [-3.75, 0.72, 13.79], [-3.75, 0.72, 17.02], [-5.0, 1.44, 17.02], [-5.0, 1.44, 20.36], [-3.75, 0.72, 20.37], [-3.75, 0.73, 23.81], [-5.01, 1.45, 23.78], [-2.49, 1.44, 7.1], [-1.23, 0.72, 7.1], [-1.26, 0.71, 10.42], [-2.51, 1.44, 10.42], [-2.5, 1.44, 13.79], [-1.25, 0.72, 13.79], [-1.25, 0.72, 17.02], [-2.5, 1.44, 17.02], [-2.5, 1.44, 20.36], [-1.25, 0.72, 20.36], [-1.25, 0.72, 23.61], [-2.5, 1.45, 23.72], [-3.74, -0.72, 7.1], [-2.49, 2.89, 7.1], [-2.51, 2.88, 10.42], [-3.76, -0.73, 10.42], [-3.75, -0.72, 13.79], [-2.5, 2.89, 13.79], [-2.5, 2.89, 17.02], [-3.75, -0.72, 17.02], [-3.75, -0.72, 20.36], [-2.5, 2.89, 20.36], [-2.5, 2.89, 23.72], [-3.75, -0.72, 23.87], [-6.24, -0.72, 7.1], [-4.99, -1.44, 7.1], [-5.01, -1.45, 10.42], [-0.01, 1.44, 10.42], [0.0, 1.44, 13.79], [-5.0, -1.44, 13.79], [-5.0, -1.44, 17.02], [0.0, 1.44, 17.02], [-6.25, -0.72, 20.36], [-5.0, -1.45, 20.37], [-5.01, -1.44, 23.75], [-6.25, -0.72, 23.6], [-1.23, 3.61, 7.1], [-6.24, 0.72, 7.1], [-0.01, 2.88, 10.42], [-1.26, 3.6, 10.42], [-1.25, 3.61, 13.79], [0.0, 2.89, 13.79], [0.0, 2.89, 17.02], [-1.25, 3.61, 17.02], [-1.25, 3.61, 20.36], [-6.25, 0.72, 20.36], [-0.0, 2.89, 23.63], [-1.25, 3.61, 23.58], [-3.65, -0.94, 43.28], [-3.65, 1.22, 43.3], [-3.65, 1.23, 41.21], [-3.65, -0.94, 41.19], [-3.65, -0.94, 39.13], [-3.65, 1.22, 39.12], [-3.65, 1.23, 37.05], [-1.56, 1.23, 37.05], [-3.65, -0.94, 34.97], [-3.65, 1.23, 34.97], [-3.65, 1.23, 32.89], [-5.73, 1.23, 32.89], [-3.65, -0.94, 30.81], [-3.65, 1.22, 30.83], [-3.65, 1.22, 28.73], [-3.65, -0.94, 28.75], [-3.65, -0.94, 26.64], [-3.65, 1.22, 26.67], [-1.56, 1.22, 43.28], [-1.56, 3.39, 43.3], [-1.56, 3.39, 41.21], [-1.56, 1.22, 41.19], [-1.56, 1.22, 39.13], [-1.56, 3.39, 39.12], [-1.56, 3.39, 37.05], [-5.73, 1.23, 37.05], [-1.56, 1.23, 34.97], [-1.56, 3.39, 34.97], [-1.56, 3.39, 32.89], [-3.65, -0.94, 32.89], [-1.56, 1.22, 30.81], [-1.56, 3.39, 30.83], [-1.56, 3.39, 28.73], [-1.56, 1.22, 28.76], [-1.57, 1.23, 26.67], [-1.56, 3.39, 26.66], [-5.73, 1.22, 43.28], [-5.73, -0.94, 43.3], [-5.73, -0.94, 41.21], [-5.73, 1.22, 41.19], [-5.73, 1.22, 39.13], [-5.73, -0.94, 39.12], [-5.73, -0.94, 37.05], [-3.65, -0.94, 37.05], [-5.73, 1.23, 34.97], [-5.73, -0.94, 34.97], [-5.73, -0.94, 32.89], [-1.56, 1.23, 32.89], [-5.73, 1.22, 30.81], [-5.73, -0.94, 30.83], [-5.73, -0.94, 28.73], [-5.73, 1.22, 28.76], [-5.73, 1.23, 26.67], [-5.73, -0.95, 26.66]], "relaxed_positions_A": [[-4.99, 1.44, 7.1], [-3.74, 0.72, 7.1], [-3.76, 0.71, 10.42], [-5.01, 1.44, 10.42], [-5.0, 1.44, 13.79], [-3.75, 0.72, 13.79], [-3.75, 0.72, 17.02], [-5.0, 1.44, 17.02], [-5.0, 1.45, 20.31], [-3.75, 0.72, 20.31], [-3.75, 0.73, 23.69], [-5.01, 1.45, 23.65], [-2.49, 1.44, 7.1], [-1.23, 0.72, 7.1], [-1.26, 0.71, 10.42], [-2.51, 1.44, 10.42], [-2.5, 1.44, 13.79], [-1.25, 0.72, 13.79], [-1.25, 0.72, 17.02], [-2.5, 1.44, 17.02], [-2.5, 1.45, 20.31], [-1.25, 0.72, 20.31], [-1.25, 0.72, 23.52], [-2.5, 1.45, 23.61], [-3.74, -0.72, 7.1], [-2.49, 2.89, 7.1], [-2.51, 2.88, 10.42], [-3.76, -0.73, 10.42], [-3.75, -0.72, 13.79], [-2.5, 2.89, 13.79], [-2.5, 2.89, 17.02], [-3.75, -0.72, 17.02], [-3.75, -0.72, 20.31], [-2.5, 2.89, 20.31], [-2.5, 2.89, 23.62], [-3.75, -0.72, 23.72], [-6.24, -0.72, 7.1], [-4.99, -1.44, 7.1], [-5.01, -1.45, 10.42], [-0.01, 1.44, 10.42], [0.0, 1.44, 13.79], [-5.0, -1.44, 13.79], [-5.0, -1.44, 17.02], [0.0, 1.44, 17.02], [-6.25, -0.72, 20.31], [-5.0, -1.44, 20.31], [-5.01, -1.44, 23.64], [-6.26, -0.72, 23.52], [-1.23, 3.61, 7.1], [-6.24, 0.72, 7.1], [-0.01, 2.88, 10.42], [-1.26, 3.6, 10.42], [-1.25, 3.61, 13.79], [0.0, 2.89, 13.79], [0.0, 2.89, 17.02], [-1.25, 3.61, 17.02], [-1.25, 3.61, 20.31], [-6.25, 0.72, 20.31], [-0.01, 2.89, 23.54], [-1.25, 3.62, 23.5], [-3.65, -0.95, 43.34], [-3.65, 1.22, 43.36], [-3.65, 1.22, 41.27], [-3.65, -0.95, 41.25], [-3.65, -0.95, 39.19], [-3.65, 1.22, 39.17], [-3.65, 1.22, 37.11], [-1.56, 1.22, 37.11], [-3.65, -0.95, 35.03], [-3.65, 1.22, 35.03], [-3.65, 1.22, 32.95], [-5.73, 1.22, 32.95], [-3.65, -0.95, 30.86], [-3.65, 1.22, 30.86], [-3.65, 1.22, 28.78], [-3.65, -0.95, 28.78], [-3.65, -0.94, 26.71], [-3.65, 1.22, 26.68], [-1.56, 1.22, 43.34], [-1.56, 3.39, 43.36], [-1.56, 3.39, 41.27], [-1.56, 1.22, 41.25], [-1.56, 1.22, 39.19], [-1.56, 3.39, 39.17], [-1.56, 3.39, 37.11], [-5.73, 1.22, 37.11], [-1.56, 1.22, 35.03], [-1.56, 3.39, 35.03], [-1.56, 3.39, 32.95], [-3.65, -0.95, 32.95], [-1.56, 1.22, 30.86], [-1.56, 3.39, 30.86], [-1.56, 3.39, 28.78], [-1.56, 1.22, 28.78], [-1.56, 1.23, 26.72], [-1.56, 3.39, 26.67], [-5.73, 1.22, 43.34], [-5.73, -0.95, 43.36], [-5.73, -0.95, 41.27], [-5.73, 1.22, 41.25], [-5.73, 1.22, 39.19], [-5.73, -0.95, 39.17], [-5.73, -0.95, 37.11], [-3.65, -0.95, 37.11], [-5.73, 1.22, 35.03], [-5.73, -0.95, 35.03], [-5.73, -0.95, 32.95], [-1.56, 1.22, 32.95], [-5.73, 1.22, 30.86], [-5.73, -0.95, 30.86], [-5.73, -0.94, 28.78], [-5.73, 1.22, 28.78], [-5.73, 1.23, 26.72], [-5.73, -0.95, 26.67]], "largest_force_eV_per_A": 0.043}, "run_times": ["structure search with the learned potential PET-MAD and D3 (114 atoms): 318 s on 16 vCPUs (AMD EPYC).", "r²SCAN+rVV10 potentials and edges of a bulk crystal in our DFT code, 2 runs (2 to 4 atoms): 3 to 6 s each on 16 vCPUs (AMD EPYC, Intel Xeon).", "HSE06 band edges of a bulk crystal in our DFT code, 2 runs (2 to 4 atoms): 4 s each on 16 vCPUs (AMD EPYC).", "r²SCAN+rVV10 relaxation of a slab in our DFT code, 3 runs (54 to 114 atoms): 41 to 172 s each on 16 vCPUs (AMD EPYC).", "r²SCAN+rVV10 single point of a slab in our DFT code, 3 runs (54 to 114 atoms): 18 to 85 s each on 16 vCPUs (AMD EPYC, Intel Xeon)."]}